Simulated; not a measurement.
{"formula": "K2MnP2S7", "space_group": "P-1", "property": "Bader charges", "method": {"name": "r²SCAN+rVV10, with Bader's analysis of the density", "program": "our DFT code", "known_error": "In our tests on over 100 crystals, our DFT code's and VASP's mean charges of an element differed by 0.01 e in the median, and by about 0.3 e at most, in perchlorates, where our DFT code's match a calculation with all the electrons."}, "notes": ["Sites are numbered by element in the order of the structure's list, and are given only where an element's atoms differ by 0.05 e or more.", "A Bader charge is not an oxidation state: in a salt it's usually smaller, and in an alloy it also counts how the atoms share the space.", "Our own script averages the atoms' charges, and gives any maximum of the density on a bond between two like atoms of a non-metal or metalloid to those atoms.", "The remaining notes are on the crystal's structure and ground state.", "Without a U, the gap in r²SCAN+rVV10 of a compound with moments on an open d shell can be several times too narrow.", "r²SCAN+rVV10 can choose the wrong magnetic order, or give one to a crystal that really has none."], "structure": {"cell": {"a": 8.384, "b": 8.765, "c": 8.853, "alpha": 72.6, "beta": 73.62, "gamma": 74.24}, "sites": [["K", "2i", 0.1579, 0.0498, 0.1161], ["K", "2i", 0.1626, 0.619, 0.5374], ["Mn", "2i", 0.4911, 0.325, 0.1974], ["P", "2i", 0.1881, 0.6053, 0.1097], ["P", "2i", 0.4419, 0.9427, 0.4361], ["S", "2i", -0.0213, 0.7323, 0.2231], ["S", "2i", 0.1901, 0.9977, 0.4944], ["S", "2i", 0.2033, 0.3582, 0.2023], ["S", "2i", 0.2137, 0.6791, 0.8625], ["S", "2i", 0.4152, 0.6221, 0.1491], ["S", "2i", 0.4603, 0.2996, 0.497], ["S", "2i", 0.4608, 0.9582, 0.8044]], "relaxed_in": "r²SCAN+rVV10", "starting_structure": "a guess, made by putting other elements into another crystal's structure, and relaxing or resizing it with learned potentials"}, "values": {"mean_charges_e": {"K": 0.85, "Mn": 1.34, "P": 1.55, "S": -0.88}, "charges_of_unlike_sites_e": {"P1": 1.67, "P2": 1.43, "S1": -0.97, "S2": -0.95, "S3": -0.81, "S4": -0.83, "S5": -0.81, "S6": -0.92, "S7": -0.84}, "mean_basin_volumes_Å3": {"K": 21.6, "Mn": 10.4, "P": 10.4, "S": 30.7}}, "ground_state": {"method": "r²SCAN+rVV10", "program": "our DFT code", "energy_above_hull_meV_per_atom": 0, "magnetic_order": "antiferromagnetic"}, "run_times": {"this_property": ["Our DFT code, r²SCAN+rVV10 single point with Bader charges (48 atoms, 40 k-points, spin-polarised): 1.9 min on 16 vCPUs (AMD EPYC)."]}}